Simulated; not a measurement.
{"material": "P6₃/mmc WSe₂(0001) on R-3m RbTbSe₂(0001)", "family": "junctions of semiconductors and insulators", "design": {"substrate": "RbTbSe2", "film": "WSe2", "fit": 1}, "method": "One abrupt interface between two stoichiometric slabs in vacuum, at 0 K, with the film strained to the substrate. Indices are on the axes of each space group's standard setting. Each crystal was relaxed beforehand in r²SCAN+rVV10 in VASP. The learned potential PET-MAD ranked its faces and endings, and with D3 chose the arrangement, and but for magnetic metals and some other magnets set the film's thinning and inner displacements and each slab's far face, which DFT holds as they are. r²SCAN+rVV10 in our DFT code (PAW, 480 eV, dipole correction) relaxed up to 6 Å on each side of the interface, and the same atoms of each slab alone, for up to three pairs of endings. The values are those of the pair with the highest work of separation less the cost of its two cuts, which is the potential's less what the bare slabs gain in DFT. Band edges are those of the unstrained bulk crystals in HSE06, plus any spin–orbit shift from r²SCAN in VASP, lined up by the atoms' potentials in each slab's middle, and followed to the interface along any field there.", "check_against_measurements": {"summary": "The valence offsets were compared with published measurements on 103 pairs, whatever face was measured, and the conduction offsets on 40, many of them derived from measured gaps. They were 0.91 and 0.93 eV off (root mean square). Half of the valence offsets were within 0.38 eV, but 19 missed by over 1 eV, and the worst by 3.9 eV. Sorted afterwards, those with a face that is said to be made neutral by a partly filled plane, or with a warning of a field, did no better than predicting no change, and those with a gap of over 6 eV were about 1.2 eV off. The work and the dipole are unchecked. About a fifth of the library was added after this comparison: most of its magnets, ordered alloys and semimetals, every crystal of over 24 atoms, and those with Pr, Nd or a noble gas.", "properties": {"valence offset": {"bar": "missed, with a mean error in a change of 0.92 eV, against a bar of 0.35 and 1.76 for predicting no change", "least_change_taken_as_resolved": "0.95 eV"}, "conduction offset": {"bar": "missed, with a mean error in a change of 0.70 eV, against a bar of 0.35 and 1.42 for predicting no change", "least_change_taken_as_resolved": "0.95 eV"}}}, "known_limit": "Where our DFT code holds a lanthanide's 4f shell in the core, it uses pslibrary's PAW files with an added f projector. That projector was set by agreement with VASP, so a repeat in VASP isn't wholly independent.", "warnings": ["The 4f electrons of Tb are held in the core, as for a trivalent atom, by pslibrary's PAW files with an added f projector that was set by agreement with VASP.", "Nothing tests how far the two crystals would react in time, or whether this interface could be grown. Other faces, endings or oxygen contents can give very different values."], "caution": "Some of these results are doubtful; see the notes after them.", "substrate": {"formula": "RbTbSe2", "space_group": "R-3m", "lattice_lengths_A": [4.215, 4.215, 23.7], "face": "(0001)", "cells_in_the_ending": 2, "outer_planes_before_relaxing": "Rb, Se₂ at 2.4 Å", "on_the_relaxed_bare_face": "each element's outermost atom lies at a depth of 0.0 Å for Rb, 2.0 Å for Se and 3.6 Å for Tb", "hse06_gap_eV": 2.54, "r2scan_rvv10_gap_without_spin_orbit_coupling_eV": 2.22, "spin_orbit_coupling_included": true, "bare_ionisation_energy_eV": 1.93, "bare_electron_affinity_eV": -0.61}, "film": {"formula": "WSe2", "space_group": "P6_3/mmc", "lattice_lengths_A": [3.299, 3.299, 13.083], "face": "(0001)", "cells_in_the_ending": 1, "outer_planes_before_relaxing": "Se, W at 1.7 Å", "on_the_relaxed_bare_face": "each element's outermost atom lies at a depth of 0.0 Å for Se and 1.7 Å for W", "note": "The lattice lengths are the unstrained crystal's, and the bare levels the strained film's.", "hse06_gap_eV": 1.42, "r2scan_rvv10_gap_without_spin_orbit_coupling_eV": 1.12, "spin_orbit_coupling_included": true, "bare_ionisation_energy_eV": 4.94, "bare_electron_affinity_eV": 3.52}, "fit": "7 cells of WSe₂(0001) on 4 of RbTbSe₂(0001), with [41-50] along [1-210], in 61.5 Å² and 132 atoms; the film is strained by −3.4% and −3.4% in the plane and +2.1% along its normal", "values": {"valence_offset_eV": -0.86, "conduction_offset_eV": -1.98, "work_of_separation_J_per_m2": 0.25, "shortest_distance_across_A": 3.47, "interface_dipole_eV": 2.16, "alignment": "staggered (type II), with the lower conduction edge in WSe₂ and the higher valence edge in RbTbSe₂"}, "standard_errors": {}, "definitions": {"valence_offset_eV": "The film's valence edge less the substrate's.", "conduction_offset_eV": "The film's conduction edge less the substrate's.", "work_of_separation_J_per_m2": "The energy to part the interface into two relaxed slabs, with the film still strained.", "shortest_distance_across_A": "The shortest distance between an atom of the substrate and one of the film.", "interface_dipole_eV": "How far joining raises the film's levels against the substrate's, from where a common vacuum level puts them."}, "search": ["the learned potential PET-MAD, with D3's dispersion, relaxed 32 placings, and has a work of separation of 0.44 J/m² for this one", "RbTbSe₂(0001) is made neutral by a partly filled outer plane, and ends, before relaxing and in 2 cells of its face, in Rb, Se₂ at 2.4 Å", "WSe₂ ends, before relaxing and in one cell of its face, in Se, W at 1.7 Å", "the potential has no spin, and was given Y in place of Tb"], "other_endings": [], "bonding": "shortest distance across 3.47 Å (Se–Rb, the film's atom first); contacts within 1.17 times their covalent radii and 0.7 Å of both atoms' shortest: Se–Rb 9.7 per nm² at 3.47–3.84 Å", "structure": {"cell_A": [[-8.43, 0.0, 0.0], [4.215, -7.301, 0.0], [0.0, 0.0, 64.0]], "symbols": "Rb Se Se Tb Tb Se Se Rb Rb Se Se Tb Tb Se Se Rb Rb Se Se Tb Tb Se Se Rb Rb Se Se Tb Tb Se Se Rb Rb Se Se Tb Tb Se Se Rb Rb Se Se Tb Tb Se Se Rb Se W Se Se W Se Se W Se Se W Se Se W Se Se W Se Se W Se Se W Se Se W Se Se W Se Se W Se Se W Se Se W Se Se W Se Se W Se Se W Se Se W Se Se W Se Se W Se Se W Se Se W Se Se W Se Se W Se Se W Se Se W Se Se W Se Se W Se Se W Se", "substrate_atoms": 48, "positions_from_the_learned_potential_A": [[-2.13, -3.67, 7.09], [-4.22, -4.87, 9.21], [-2.1, -1.21, 9.2], [0.01, -2.43, 10.75], [-4.24, -2.45, 10.76], [-2.11, -3.65, 12.32], [-6.32, -3.65, 12.32], [-2.11, -1.22, 14.7], [-4.22, -4.87, 14.7], [-4.22, -2.43, 17.09], [-0.0, -2.43, 17.09], [-6.32, -3.65, 18.65], [-2.11, -3.65, 18.65], [-2.11, -1.22, 20.22], [-4.22, -4.87, 20.22], [0.0, -2.43, 22.6], [-4.22, -2.43, 22.6], [-2.12, -3.65, 24.9], [-4.2, -7.29, 24.9], [-4.24, -4.88, 26.53], [-2.09, -1.2, 26.5], [0.01, -2.42, 28.01], [-4.21, -2.43, 28.02], [-2.04, -3.62, 30.22], [-4.23, -0.02, 7.09], [-6.33, -1.22, 9.21], [0.01, -4.86, 9.2], [2.12, -6.08, 10.75], [-2.13, -6.1, 10.76], [0.0, -7.3, 12.32], [-4.22, -7.3, 12.32], [0.0, -4.87, 14.7], [-6.32, -1.22, 14.7], [-2.11, -6.08, 17.09], [2.11, -6.08, 17.09], [-4.22, -7.3, 18.65], [-0.0, -7.3, 18.65], [0.0, -4.87, 20.22], [-6.32, -1.22, 20.22], [2.11, -6.08, 22.6], [-2.11, -6.08, 22.6], [-4.23, -0.0, 24.9], [-6.31, -3.64, 24.9], [-6.34, -1.23, 26.52], [0.02, -4.86, 26.49], [2.1, -6.08, 28.01], [-2.11, -6.07, 28.01], [-4.27, -0.01, 30.23], [-4.62, -4.59, 56.91], [2.0, -4.25, 55.19], [-4.62, -4.6, 53.49], [2.0, -4.26, 50.14], [-4.62, -4.61, 48.44], [2.0, -4.26, 46.73], [-4.63, -4.61, 43.46], [2.0, -4.26, 41.75], [-4.63, -4.61, 40.04], [2.0, -4.26, 36.71], [-4.64, -4.62, 35.0], [2.0, -4.26, 33.28], [-1.61, -3.55, 56.91], [-3.42, -3.2, 55.19], [-1.61, -3.55, 53.49], [-3.42, -3.22, 50.14], [-1.61, -3.57, 48.44], [-3.42, -3.22, 46.73], [-1.62, -3.56, 43.46], [-3.42, -3.21, 41.75], [-1.62, -3.56, 40.04], [-3.42, -3.22, 36.7], [-1.61, -3.56, 34.99], [-3.43, -3.21, 33.32], [-4.02, -1.46, 56.91], [-5.82, -1.12, 55.19], [-4.02, -1.47, 53.49], [-5.83, -1.13, 50.14], [-4.02, -1.48, 48.44], [-5.83, -1.13, 46.73], [-4.02, -1.48, 43.46], [-5.83, -1.13, 41.75], [-4.02, -1.48, 40.04], [-5.84, -1.13, 36.7], [-4.03, -1.47, 35.0], [-5.84, -1.13, 33.3], [1.4, -2.51, 56.91], [-0.4, -2.16, 55.19], [1.4, -2.51, 53.49], [-0.41, -2.18, 50.14], [1.4, -2.52, 48.44], [-0.41, -2.18, 46.73], [1.4, -2.52, 43.46], [-0.41, -2.17, 41.75], [1.4, -2.52, 40.04], [-0.41, -2.18, 36.7], [1.39, -2.53, 34.99], [-0.4, -2.17, 33.28], [-1.0, -0.42, 56.91], [-2.81, -0.08, 55.19], [-1.01, -0.42, 53.49], [-2.82, -0.09, 50.14], [-1.01, -0.44, 48.44], [-2.82, -0.09, 46.73], [-1.01, -0.43, 43.46], [-2.82, -0.09, 41.75], [-1.01, -0.43, 40.04], [-2.82, -0.09, 36.7], [-1.0, -0.43, 35.0], [-2.8, -0.09, 33.32], [0.8, -5.64, 56.91], [-1.01, -5.29, 55.19], [0.8, -5.64, 53.49], [-1.01, -5.3, 50.14], [0.8, -5.65, 48.44], [-1.01, -5.31, 46.73], [0.79, -5.65, 43.46], [-1.01, -5.3, 41.75], [0.79, -5.65, 40.04], [-1.01, -5.3, 36.7], [0.8, -5.64, 35.0], [-1.01, -5.31, 33.3], [-2.21, -6.68, 56.91], [-4.02, -6.33, 55.19], [-2.21, -6.68, 53.49], [-4.02, -6.35, 50.14], [-2.21, -6.7, 48.44], [-4.02, -6.35, 46.73], [-2.22, -6.69, 43.46], [-4.02, -6.34, 41.75], [-2.22, -6.69, 40.04], [-4.02, -6.34, 36.71], [-2.23, -6.69, 35.0], [-4.02, -6.34, 33.28]], "relaxed_positions_A": [[-2.13, -3.67, 7.09], [-4.22, -4.87, 9.21], [-2.1, -1.21, 9.2], [0.01, -2.43, 10.75], [-4.24, -2.45, 10.76], [-2.11, -3.65, 12.32], [-6.32, -3.65, 12.32], [-2.11, -1.22, 14.7], [-4.22, -4.87, 14.7], [-4.22, -2.43, 17.09], [0.0, -2.43, 17.09], [-6.32, -3.65, 18.65], [-2.11, -3.65, 18.65], [-2.11, -1.22, 20.22], [-4.22, -4.87, 20.22], [0.0, -2.43, 22.6], [-4.22, -2.43, 22.6], [-2.11, -3.65, 24.97], [-4.2, -7.29, 24.96], [-4.24, -4.88, 26.55], [-2.09, -1.2, 26.53], [0.02, -2.42, 28.07], [-4.22, -2.44, 28.08], [-2.04, -3.63, 30.2], [-4.23, -0.02, 7.09], [-6.33, -1.22, 9.21], [0.01, -4.86, 9.2], [2.12, -6.08, 10.75], [-2.13, -6.1, 10.76], [0.0, -7.3, 12.32], [-4.22, -7.3, 12.32], [0.0, -4.87, 14.7], [-6.32, -1.22, 14.7], [-2.11, -6.08, 17.09], [2.11, -6.08, 17.09], [-4.22, -7.3, 18.65], [0.0, -7.3, 18.65], [0.0, -4.87, 20.22], [-6.32, -1.22, 20.22], [2.11, -6.08, 22.6], [-2.11, -6.08, 22.6], [-4.21, -0.0, 24.97], [-6.31, -3.65, 24.96], [-6.33, -1.22, 26.54], [0.02, -4.85, 26.53], [2.11, -6.08, 28.09], [-2.12, -6.08, 28.07], [-4.27, -0.01, 30.19], [-4.62, -4.59, 56.85], [2.0, -4.25, 55.14], [-4.62, -4.59, 53.43], [2.0, -4.26, 50.09], [-4.63, -4.61, 48.38], [2.0, -4.26, 46.67], [-4.63, -4.6, 43.4], [1.99, -4.26, 41.69], [-4.63, -4.6, 39.99], [2.0, -4.26, 36.75], [-4.64, -4.61, 35.03], [2.0, -4.26, 33.32], [-1.61, -3.55, 56.85], [-3.42, -3.2, 55.14], [-1.61, -3.55, 53.43], [-3.42, -3.22, 50.09], [-1.62, -3.57, 48.38], [-3.42, -3.22, 46.67], [-1.62, -3.56, 43.4], [-3.43, -3.21, 41.69], [-1.62, -3.56, 39.99], [-3.42, -3.22, 36.74], [-1.62, -3.56, 35.03], [-3.44, -3.21, 33.34], [-4.02, -1.46, 56.85], [-5.83, -1.12, 55.14], [-4.02, -1.47, 53.43], [-5.83, -1.13, 50.09], [-4.03, -1.48, 48.38], [-5.83, -1.13, 46.67], [-4.03, -1.47, 43.4], [-5.84, -1.13, 41.69], [-4.03, -1.48, 39.99], [-5.84, -1.13, 36.74], [-4.03, -1.47, 35.04], [-5.84, -1.13, 33.33], [1.4, -2.51, 56.85], [-0.41, -2.16, 55.14], [1.4, -2.51, 53.43], [-0.41, -2.17, 50.09], [1.39, -2.52, 48.38], [-0.41, -2.17, 46.67], [1.39, -2.52, 43.4], [-0.42, -2.17, 41.69], [1.39, -2.52, 39.99], [-0.41, -2.18, 36.74], [1.39, -2.53, 35.03], [-0.41, -2.17, 33.32], [-1.01, -0.42, 56.85], [-2.82, -0.07, 55.14], [-1.01, -0.42, 53.43], [-2.82, -0.09, 50.09], [-1.01, -0.44, 48.38], [-2.82, -0.09, 46.67], [-1.02, -0.43, 43.4], [-2.82, -0.08, 41.69], [-1.02, -0.43, 39.99], [-2.82, -0.09, 36.75], [-1.01, -0.44, 35.04], [-2.81, -0.09, 33.34], [0.8, -5.63, 56.85], [-1.01, -5.29, 55.14], [0.8, -5.64, 53.43], [-1.01, -5.3, 50.09], [0.79, -5.65, 48.38], [-1.01, -5.3, 46.67], [0.79, -5.65, 43.4], [-1.02, -5.3, 41.69], [0.79, -5.65, 39.99], [-1.01, -5.3, 36.74], [0.8, -5.65, 35.03], [-1.01, -5.31, 33.33], [-2.21, -6.68, 56.85], [-4.02, -6.33, 55.14], [-2.22, -6.68, 53.43], [-4.02, -6.35, 50.09], [-2.22, -6.69, 48.38], [-4.02, -6.35, 46.67], [-2.22, -6.69, 43.4], [-4.03, -6.34, 41.69], [-2.22, -6.69, 39.99], [-4.02, -6.34, 36.75], [-2.23, -6.69, 35.03], [-4.03, -6.34, 33.32]], "largest_force_eV_per_A": 0.018}, "notes_on_the_results": {"warnings": ["RbTbSe₂'s bare levels, and so the dipole, are those of its partly filled plane, and may be far from a real surface's. So may the line-up, where the crystals hardly bond.", "The joined cell has next to no gap in r²SCAN, so the offsets depend on how the states there are filled."]}, "run_times": ["structure search with the learned potential PET-MAD and D3 (132 atoms): 120 s on 16 vCPUs (Intel Xeon).", "r²SCAN+rVV10 potentials and edges of a bulk crystal in our DFT code, 2 runs (4 to 6 atoms): 6 s each on 16 vCPUs (AMD EPYC).", "HSE06 band edges of a bulk crystal in our DFT code (4 atoms): 34 s on 16 vCPUs (AMD EPYC).", "HSE06 band edges of a bulk crystal in our DFT code (6 atoms): 15 s on 16 vCPUs (AMD EPYC).", "r²SCAN+rVV10 relaxation of a slab in our DFT code, 3 runs (48 to 132 atoms): 45 to 780 s each on 16 vCPUs (AMD EPYC, Intel Xeon).", "r²SCAN+rVV10 single point of a slab in our DFT code, 3 runs (48 to 132 atoms): 75 to 740 s each on 16 vCPUs (AMD EPYC)."]}